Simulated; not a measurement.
{"formula": "Hf2Ti3Ir", "space_group": "P6_3/mmc", "property": "orbital make-up of the electronic states", "method": {"name": "r²SCAN, with Löwdin's projections of the states", "program": "our DFT code", "known_error": "In our tests on 61 crystals, our DFT code and VASP agreed within 0.05 eV on a centre and 1 point on a share nine times in ten, but another choice of orbitals often changes a share by 10 to 60% of itself, and typically moves a centre by 0.1 eV, or by 0.3 for an early metal's d and 0.7 for a metal's p."}, "notes": ["Our DFT code projects the states on free atoms' orbitals, made orthogonal by Löwdin's method, and our own script averages over energy, so counts and shares are approximate.", "A shell's centre is the mean energy of the middle 80% of its filled states, over all its element's atoms, and its marks are the means around their 10% and 90% points. Its count includes its share of the bonds, so a formally empty shell has one too.", "Energies are from the Fermi level, and states are counted down to −12 eV, or −17 for Hf 5d and Ti 3d. A shell may have gaps between its marks, so its centre is a mean and needn't be a level. Weight in a distant band can pull a mark far out, and the centre too.", "Densities of states are of both spins, and are converged to about 5%, except beside narrow peaks and in dips. Those at the Fermi level are averaged over about 0.1 eV, so beside a steep edge they take in its tail.", "The rest of the states lies in shells that aren't named, such as most elements' outer s, or in no orbital, as between the atoms. Most metals' empty p shells aren't projected on, so their neighbours' counts and shares take in part of that weight.", "These states are calculated without spin–orbit coupling, which would split Hf 5d and Ir 5d."], "caution": "The crystal's structure or ground state is in some doubt; see the notes after the results.", "structure": {"cell": {"a": 5.51, "c": 8.222}, "sites": [["Hf", "4f", "1/3", "2/3", 0.0643], ["Ti", "6h", 0.831, 0.662, 0.25], ["Ir", "2a", 0, 0, 0]], "relaxed_in": "r²SCAN", "starting_structure": "a guess, made by putting other elements into another crystal's structure, and relaxing or resizing it with learned potentials"}, "values": {"filled_shells": {"Hf 5d": {"electrons_per_atom": 3.1, "centre_eV": -1.27, "lower_mark_eV": -3.7, "upper_mark_eV": -0.2}, "Ti 3d": {"electrons_per_atom": 2.9, "centre_eV": -1.34, "lower_mark_eV": -3.8, "upper_mark_eV": -0.2}, "Ir 5d": {"electrons_per_atom": 7.9, "centre_eV": -3.4, "lower_mark_eV": -4.2, "upper_mark_eV": -2.0}}, "states_at_the_fermi_level_per_eV_per_atom": 1.22, "mean_states_per_eV_per_atom_in_ranges_from_the_fermi_level": {"−1.5 to 0 eV": 1.35, "−0.3 to 0 eV": 1.38, "0 to 0.3 eV": 0.92, "0 to 1.5 eV": 0.89}, "shares_at_the_fermi_level_percent": {"Ti 3d": 55, "Hf 5d": 30, "Ir 5d": 1, "the rest": 14}, "states_at_the_fermi_level_per_eV_per_atom_of_its_element": {"Hf 5d": 1.09, "Ti 3d": 1.34, "Ir 5d": 0.096}}, "ground_state": {"method": "r²SCAN", "program": "our DFT code", "energy_above_hull_meV_per_atom": 0, "magnetic_order": "ferromagnetic", "kind_of_order_is_decided_in_this_method": false}, "notes_on_the_results": {"notes": ["Within 1.5 eV of the Fermi level the density of states, per eV and atom and averaged over about 0.1 eV, is highest (1.82) at −0.55 eV. It stays above half of that from −1.38 to +0.18 eV. Within 1.5 eV of the Fermi level it is lowest (0.62) at +0.65 eV.", "The remaining notes are on the crystal's structure and ground state.", "The magnetic order is undecided, since the lowest states are too close to rank with confidence. DFT often gives a metal weak moments that the real one lacks, so this one's may not be real.", "The moments vanish in a run with spin–orbit coupling, so the magnetic order that is given may exist only without it."]}, "run_times": {"this_property": ["Our DFT code, r²SCAN single point with density of states (12 atoms, 320 k-points, 1,568-point k-mesh for the density of states, spin-polarised): 31 s on 16 vCPUs (AMD EPYC)."]}}